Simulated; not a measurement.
{"material": "Pnma PtSi(011) on Pnma GeS(100)", "family": "metals on semiconductors and insulators", "design": {"substrate": "GeS", "film": "PtSi", "fit": 1}, "method": "One abrupt interface between two stoichiometric slabs in vacuum, at 0 K, with the film strained to the substrate. Indices are on the axes of each space group's standard setting. Each crystal was relaxed beforehand in r²SCAN+rVV10 in VASP. The learned potential PET-MAD ranked its faces and endings, and with D3 chose the arrangement, and but for magnetic metals and some other magnets set the film's thinning and inner displacements and each slab's far face, which DFT holds as they are. r²SCAN+rVV10 in our DFT code (PAW, 480 eV, dipole correction) relaxed up to 6 Å on each side of the interface, and the same atoms of each slab alone, for up to three pairs of endings. The values are those of the pair with the highest work of separation less the cost of its two cuts, which is the potential's less what the bare slabs gain in DFT. Band edges are those of the unstrained bulk crystals in HSE06, plus any spin–orbit shift from r²SCAN in VASP, lined up by the atoms' potentials in each slab's middle, and followed to the interface along any field there.", "check_against_measurements": {"summary": "The barriers were compared with published measurements on 249 pairs, whatever face was measured and with a pair's two barriers related by its measured gap, and were 0.45 eV off for electrons and 0.53 for holes (root mean square), with the largest misses on wide gaps. Their differences between two substrates under one metal beat predicting none, though for electrons only narrowly without the gaps of over 5 eV, but those between two metals on one substrate didn't: they were 0.44 eV off against 0.38, though 70% of those measured at 0.2 eV or more had the right sign. The works were compared with those of 62 pairs, mostly from liquid drops on ceramics or glass and then raised by 28% (the median by which the solid metals' calculated surface energies exceed their liquids' measured surface tensions), and were 0.76 J/m² too high on average, most of all on nitrides, SiC and diamond, and their differences were worse than predicting none (1.04 against 0.54 J/m²). The dipole is unchecked. Where two metals' barriers were calculated to differ by 0.65 eV or more, the measured difference was typically a third of that, so a ranking of metals is the calculation's, and may not hold in real contacts. The 25 electron barriers that were calculated at 0.6 eV or less, with 1.5 eV or more for holes, were 0.5 eV too low on average. About a fifth of the library was added after this comparison: most of its magnets, ordered alloys and semimetals, every crystal of over 24 atoms, and those with Pr, Nd or a noble gas. Eleven electron barriers with those metals, seven of them Cr's, were then 0.77 eV off, or 0.43 without Cr on BN, which was 2.2 eV too low. Three more were stopped unfinished.", "properties": {"electron barrier": {"bar": "missed, with an error in a change of substrate of 0.63 eV, against a bar of 0.40 and 1.31 for predicting no change", "least_change_taken_as_resolved": "0.65 eV"}, "hole barrier": {"bar": "missed, with an error in a change of substrate of 0.80 eV, against a bar of 0.40 and 1.71 for predicting no change", "least_change_taken_as_resolved": "0.8 eV"}}, "failed": {"a barrier's change between two metals on one substrate": "an error of 0.44 eV, against a bar of 0.40 and 0.38 for predicting no change", "work of separation": "an error in a change of 1.04 J/m², against a bar of 0.45 and 0.54 for predicting no change"}}, "known_limit": "Against measurements of liquid metals on crystals with a gap, this method's works of separation did worse than predicting no change. They are those of ideal, clean faces, and can be many times the measured ones, above all on diamond, SiC and nitrides.", "warnings": ["Nothing tests whether the two crystals would react, or whether this interface could be grown. Other faces, endings or oxygen contents can give very different values."], "substrate": {"formula": "GeS", "space_group": "Pnma", "lattice_lengths_A": [10.519, 3.602, 4.409], "face": "(100)", "cells_in_the_ending": 1, "outer_planes_before_relaxing": "GeS, GeS at 2.5 Å", "hse06_gap_eV": 1.69, "r2scan_rvv10_gap_without_spin_orbit_coupling_eV": 1.3, "spin_orbit_coupling_included": true, "bare_ionisation_energy_eV": 5.16, "bare_electron_affinity_eV": 3.47}, "film": {"formula": "PtSi", "space_group": "Pnma", "lattice_lengths_A": [5.611, 3.606, 5.932], "face": "(011)", "cells_in_the_ending": 1, "outer_planes_before_relaxing": "Si₂, Pt₂ at 0.9 Å, Pt₂ at 1.2 Å, Si₂ at 2.1 Å", "note": "The lattice lengths are the unstrained crystal's, and the bare levels the strained film's.", "bare_work_function_eV": 5.01}, "fit": "2 cells of PtSi(011) on 5 of GeS(100), with [100] along [011], in 79.4 Å² and 164 atoms; the film is strained by +1.5% and +0.5% in the plane and −0.9% along its normal", "values": {"electron_barrier_eV": 0.63, "hole_barrier_eV": 1.05, "work_of_separation_J_per_m2": 0.79, "shortest_distance_across_A": 2.31, "interface_dipole_eV": 0.91}, "standard_errors": {}, "definitions": {"electron_barrier_eV": "The substrate's conduction edge less the Fermi level.", "hole_barrier_eV": "The Fermi level less the substrate's valence edge.", "work_of_separation_J_per_m2": "The energy to part the interface into two relaxed slabs, with the film still strained.", "shortest_distance_across_A": "The shortest distance between an atom of the substrate and one of the film.", "interface_dipole_eV": "How far joining raises the film's levels against the substrate's, from where a common vacuum level puts them."}, "search": ["the learned potential PET-MAD, with D3's dispersion, relaxed 32 placings, and has a work of separation of 0.89 J/m² for this one", "GeS ends, before relaxing and in one cell of its face, in GeS, GeS at 2.5 Å", "PtSi ends, before relaxing and in one cell of its face, in Si₂, Pt₂ at 0.9 Å, Pt₂ at 1.2 Å, Si₂ at 2.1 Å"], "other_endings": [], "bonding": "shortest distance across 2.31 Å (Si–S, the film's atom first); contacts within 1.17 times their covalent radii and 0.7 Å of both atoms' shortest: Si–S 2.5 per nm² at 2.31–2.38 Å, Si–Ge 2.5 per nm² at 2.45–2.56 Å, Pt–Ge 5.0 per nm² at 2.55–2.79 Å", "structure": {"cell_A": [[3.602, 4.409, 0.0], [-10.806, 8.819, 0.0], [0.0, 0.0, 50.4]], "symbols": "Ge S S Ge Ge S S Ge Ge S S Ge Ge S S Ge Ge S S Ge Ge S S Ge Ge S S Ge Ge S S Ge Ge S S Ge Ge S S Ge Ge S S Ge Ge S S Ge Ge S S Ge Ge S S Ge Ge S S Ge Ge S S Ge Ge S S Ge Ge S S Ge Ge S S Ge Ge S S Ge Ge S S Ge Ge S S Ge Ge S S Ge Ge S S Ge Ge S S Ge Si Si Pt Pt Pt Pt Si Si Si Si Pt Pt Pt Pt Si Si Si Si Pt Pt Pt Pt Si Si Si Si Pt Pt Pt Pt Si Si Si Si Pt Pt Pt Pt Si Si Si Si Pt Pt Pt Pt Si Si Si Si Pt Pt Pt Pt Si Si Si Si Pt Pt Pt Pt Si Si", "substrate_atoms": 100, "positions_from_the_learned_potential_A": [[-8.11, 7.06, 6.82], [-9.9, 8.66, 7.14], [-4.5, 10.87, 9.17], [-6.3, 9.28, 9.47], [-8.1, 8.24, 12.19], [-6.3, 11.05, 12.48], [-4.5, 8.85, 14.55], [-6.3, 10.44, 14.85], [-8.1, 7.19, 17.45], [-9.91, 8.79, 17.74], [-4.5, 10.99, 19.81], [-6.3, 9.4, 20.11], [-8.1, 8.24, 22.71], [-6.3, 11.05, 23.0], [-4.5, 8.85, 25.07], [-6.3, 10.44, 25.37], [-8.1, 7.28, 27.93], [-9.85, 8.81, 28.34], [-8.0, 6.76, 30.35], [-5.97, 9.45, 30.53], [-0.9, 7.06, 6.82], [-2.7, 8.66, 7.14], [-0.9, 6.47, 9.17], [-2.7, 4.87, 9.47], [-4.5, 3.83, 12.19], [-2.7, 6.64, 12.48], [-0.9, 4.44, 14.55], [-2.7, 6.03, 14.85], [-0.9, 7.19, 17.45], [-2.7, 8.79, 17.74], [-0.9, 6.58, 19.81], [-2.7, 4.99, 20.11], [-4.5, 3.83, 22.71], [-2.7, 6.64, 23.0], [-0.9, 4.44, 25.07], [-2.7, 6.03, 25.37], [-0.94, 7.24, 27.87], [-2.7, 8.75, 28.42], [-1.17, 6.52, 30.49], [-2.84, 4.67, 30.87], [-4.5, 7.06, 6.82], [-6.3, 8.66, 7.14], [-4.5, 6.47, 9.17], [-2.7, 9.28, 9.47], [-4.5, 8.24, 12.19], [-6.3, 6.64, 12.48], [-4.5, 4.44, 14.55], [-6.3, 6.03, 14.85], [-4.5, 7.19, 17.45], [-6.3, 8.79, 17.74], [-4.5, 6.58, 19.81], [-2.7, 9.4, 20.11], [-4.5, 8.24, 22.71], [-6.3, 6.64, 23.0], [-4.5, 4.44, 25.07], [-6.3, 6.03, 25.37], [-4.42, 7.09, 28.03], [-6.17, 8.79, 28.3], [-4.44, 6.53, 30.41], [-6.31, 5.21, 30.79], [-8.11, 11.46, 6.82], [0.9, 4.25, 7.14], [-8.1, 10.87, 9.17], [-9.9, 9.28, 9.47], [2.7, 3.83, 12.19], [0.9, 2.24, 12.48], [-8.1, 8.85, 14.55], [0.9, 1.63, 14.85], [-8.1, 11.6, 17.45], [0.9, 4.38, 17.74], [-8.1, 10.99, 19.81], [-9.91, 9.4, 20.11], [2.7, 3.83, 22.71], [0.9, 2.24, 23.0], [-8.1, 8.85, 25.07], [0.9, 1.63, 25.37], [-7.9, 11.66, 28.05], [0.81, 4.21, 28.46], [-7.82, 10.78, 30.58], [-10.18, 9.41, 31.65], [-0.9, 2.65, 6.82], [-2.7, 4.25, 7.14], [-0.9, 2.06, 9.17], [0.9, 4.87, 9.47], [-0.9, 3.83, 12.19], [-2.7, 2.24, 12.48], [2.7, 4.44, 14.55], [0.9, 6.03, 14.85], [-0.9, 2.78, 17.45], [-2.7, 4.38, 17.74], [-0.9, 2.17, 19.81], [0.9, 4.99, 20.11], [-0.9, 3.83, 22.71], [-2.7, 2.24, 23.0], [2.7, 4.44, 25.07], [0.9, 6.03, 25.37], [-0.96, 2.56, 28.11], [-2.71, 4.24, 28.3], [-1.16, 2.07, 30.54], [0.69, 5.05, 30.62], [0.19, 1.48, 43.57], [-8.46, 7.43, 43.58], [1.53, 5.35, 42.79], [-8.38, 9.75, 42.79], [-7.03, 12.39, 42.56], [-0.79, 3.5, 42.56], [1.5, 3.04, 41.86], [-6.12, 10.24, 41.86], [-9.32, 9.17, 40.68], [-1.69, 1.97, 40.68], [2.85, 4.28, 39.84], [-7.06, 8.67, 39.84], [-5.74, 11.23, 39.6], [0.61, 2.46, 39.59], [-7.98, 10.72, 38.73], [0.65, 4.76, 38.73], [-7.89, 8.07, 37.66], [-0.33, 0.85, 37.67], [-6.55, 11.96, 36.92], [-0.29, 3.11, 36.78], [1.06, 5.72, 36.61], [-8.82, 10.12, 36.53], [-6.53, 9.64, 35.77], [2.03, 3.61, 35.83], [-1.16, 2.56, 34.55], [-9.77, 8.49, 34.68], [0.18, 6.39, 33.96], [1.1, 2.02, 33.7], [2.43, 4.63, 33.73], [-7.57, 9.01, 33.74], [0.23, 4.13, 32.83], [-7.47, 11.32, 32.77], [-5.21, 5.89, 43.57], [-3.06, 3.02, 43.58], [-3.87, 9.76, 42.79], [-2.98, 5.34, 42.79], [-1.63, 7.98, 42.56], [-6.19, 7.91, 42.56], [-3.9, 7.45, 41.86], [-0.72, 5.83, 41.86], [-3.92, 4.76, 40.68], [-7.09, 6.38, 40.68], [-2.55, 8.68, 39.84], [-1.66, 4.26, 39.84], [-0.34, 6.82, 39.6], [-4.79, 6.87, 39.59], [-2.57, 6.31, 38.73], [-4.75, 9.17, 38.73], [-2.53, 3.67, 37.64], [-5.72, 5.23, 37.63], [-1.15, 7.6, 36.71], [-5.67, 7.53, 36.8], [-4.31, 10.12, 36.54], [-3.41, 5.77, 36.56], [-1.19, 5.21, 35.71], [-3.37, 8.05, 35.56], [-6.62, 6.87, 34.53], [-4.36, 4.18, 34.49], [-5.27, 10.77, 33.81], [-4.35, 6.5, 33.84], [-2.95, 8.94, 33.22], [-2.11, 4.62, 33.48], [-5.37, 8.53, 32.79], [-1.83, 6.88, 32.73]], "relaxed_positions_A": [[-8.11, 7.06, 6.82], [-9.9, 8.66, 7.14], [-4.5, 10.87, 9.17], [-6.3, 9.28, 9.47], [-8.1, 8.24, 12.19], [-6.3, 11.05, 12.48], [-4.5, 8.85, 14.55], [-6.3, 10.44, 14.85], [-8.1, 7.19, 17.45], [-9.91, 8.79, 17.74], [-4.5, 10.99, 19.81], [-6.3, 9.4, 20.11], [-8.1, 8.24, 22.71], [-6.3, 11.05, 23.0], [-4.5, 8.85, 25.07], [-6.3, 10.44, 25.37], [-8.12, 7.29, 27.9], [-9.87, 8.82, 28.28], [-8.01, 6.75, 30.31], [-6.02, 9.45, 30.52], [-0.9, 7.06, 6.82], [-2.7, 8.66, 7.14], [-0.9, 6.47, 9.17], [-2.7, 4.87, 9.47], [-4.5, 3.83, 12.19], [-2.7, 6.64, 12.48], [-0.9, 4.44, 14.55], [-2.7, 6.03, 14.85], [-0.9, 7.19, 17.45], [-2.7, 8.79, 17.74], [-0.9, 6.58, 19.81], [-2.7, 4.99, 20.11], [-4.5, 3.83, 22.71], [-2.7, 6.64, 23.0], [-0.9, 4.44, 25.07], [-2.7, 6.03, 25.37], [-0.92, 7.23, 27.88], [-2.69, 8.77, 28.39], [-1.14, 6.52, 30.48], [-2.81, 4.69, 30.88], [-4.5, 7.06, 6.82], [-6.3, 8.66, 7.14], [-4.5, 6.47, 9.17], [-2.7, 9.28, 9.47], [-4.5, 8.24, 12.19], [-6.3, 6.64, 12.48], [-4.5, 4.44, 14.55], [-6.3, 6.03, 14.85], [-4.5, 7.19, 17.45], [-6.3, 8.79, 17.74], [-4.5, 6.58, 19.81], [-2.7, 9.4, 20.11], [-4.5, 8.24, 22.71], [-6.3, 6.64, 23.0], [-4.5, 4.44, 25.07], [-6.3, 6.03, 25.37], [-4.41, 7.12, 28.02], [-6.18, 8.8, 28.28], [-4.44, 6.55, 30.38], [-6.3, 5.21, 30.75], [-8.11, 11.46, 6.82], [0.9, 4.25, 7.14], [-8.1, 10.87, 9.17], [-9.9, 9.28, 9.47], [2.7, 3.83, 12.19], [0.9, 2.24, 12.48], [-8.1, 8.85, 14.55], [0.9, 1.63, 14.85], [-8.1, 11.6, 17.45], [0.9, 4.38, 17.74], [-8.1, 10.99, 19.81], [-9.91, 9.4, 20.11], [2.7, 3.83, 22.71], [0.9, 2.24, 23.0], [-8.1, 8.85, 25.07], [0.9, 1.63, 25.37], [-7.93, 11.66, 28.07], [0.84, 4.22, 28.43], [-7.86, 10.83, 30.54], [-10.21, 9.44, 31.65], [-0.9, 2.65, 6.82], [-2.7, 4.25, 7.14], [-0.9, 2.06, 9.17], [0.9, 4.87, 9.47], [-0.9, 3.83, 12.19], [-2.7, 2.24, 12.48], [2.7, 4.44, 14.55], [0.9, 6.03, 14.85], [-0.9, 2.78, 17.45], [-2.7, 4.38, 17.74], [-0.9, 2.17, 19.81], [0.9, 4.99, 20.11], [-0.9, 3.83, 22.71], [-2.7, 2.24, 23.0], [2.7, 4.44, 25.07], [0.9, 6.03, 25.37], [-0.96, 2.57, 28.08], [-2.7, 4.22, 28.21], [-1.14, 2.12, 30.51], [0.73, 5.05, 30.61], [0.16, 1.53, 43.61], [-8.49, 7.47, 43.62], [1.49, 5.39, 42.84], [-8.41, 9.79, 42.83], [-7.07, 12.44, 42.6], [-0.82, 3.54, 42.6], [1.46, 3.09, 41.9], [-6.16, 10.29, 41.9], [-9.35, 9.21, 40.72], [-1.72, 2.02, 40.72], [2.81, 4.32, 39.88], [-7.1, 8.71, 39.88], [-5.78, 11.27, 39.64], [0.58, 2.51, 39.63], [-8.01, 10.76, 38.77], [0.61, 4.81, 38.77], [-7.9, 8.08, 37.69], [-0.31, 0.88, 37.71], [-6.54, 11.98, 36.95], [-0.31, 3.14, 36.81], [1.06, 5.72, 36.65], [-8.82, 10.14, 36.54], [-6.53, 9.68, 35.8], [2.02, 3.62, 35.86], [-1.15, 2.6, 34.56], [-9.79, 8.52, 34.71], [0.18, 6.43, 33.98], [1.09, 2.03, 33.72], [2.41, 4.65, 33.76], [-7.56, 9.05, 33.78], [0.23, 4.14, 32.83], [-7.5, 11.39, 32.75], [-5.25, 5.93, 43.61], [-3.09, 3.07, 43.62], [-3.91, 9.8, 42.84], [-3.01, 5.39, 42.83], [-1.66, 8.03, 42.6], [-6.22, 7.95, 42.6], [-3.94, 7.5, 41.9], [-0.76, 5.88, 41.9], [-3.95, 4.8, 40.72], [-7.13, 6.42, 40.72], [-2.59, 8.73, 39.88], [-1.69, 4.3, 39.88], [-0.37, 6.86, 39.64], [-4.82, 6.92, 39.63], [-2.61, 6.35, 38.77], [-4.79, 9.22, 38.77], [-2.54, 3.69, 37.67], [-5.71, 5.25, 37.67], [-1.14, 7.66, 36.69], [-5.68, 7.56, 36.82], [-4.3, 10.13, 36.55], [-3.4, 5.81, 36.59], [-1.19, 5.25, 35.72], [-3.38, 8.07, 35.59], [-6.63, 6.89, 34.52], [-4.37, 4.21, 34.46], [-5.3, 10.83, 33.82], [-4.36, 6.53, 33.85], [-2.97, 8.97, 33.24], [-2.09, 4.65, 33.48], [-5.38, 8.57, 32.83], [-1.83, 6.9, 32.72]], "largest_force_eV_per_A": 0.02}, "run_times": ["structure search with the learned potential PET-MAD and D3 (164 atoms): 240 s on 16 vCPUs (Intel Xeon).", "r²SCAN+rVV10 potentials and edges of a bulk crystal in our DFT code (8 atoms): 6 s on 16 vCPUs (Intel Xeon).", "HSE06 band edges of a bulk crystal in our DFT code (8 atoms): 6 s on 16 vCPUs (AMD EPYC).", "r²SCAN+rVV10 relaxation of a slab in our DFT code, 3 runs (64 to 164 atoms): 74 to 478 s each on 16 vCPUs (AMD EPYC, Intel Xeon).", "r²SCAN+rVV10 single point of a slab in our DFT code, 3 runs (64 to 164 atoms): 35 to 337 s each on 16 vCPUs (AMD EPYC, Intel Xeon)."]}